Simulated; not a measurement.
{"formula": "SrGe5", "space_group": "Imma", "property": "Bader charges", "method": {"name": "r²SCAN, with Bader's analysis of the density", "program": "our DFT code", "known_error": "In our tests on over 100 crystals, our DFT code's and VASP's mean charges of an element differed by 0.01 e in the median, and by about 0.3 e at most, in perchlorates, where our DFT code's match a calculation with all the electrons."}, "notes": ["Sites are numbered by element in the order of the structure's list, and are given only where an element's atoms differ by 0.05 e or more.", "A Bader charge is not an oxidation state: in a salt it's usually smaller, and in an alloy it also counts how the atoms share the space.", "Our own script averages the atoms' charges, and gives any maximum of the density on a bond between two like atoms of a non-metal or metalloid to those atoms.", "Electrons between the atoms, as in an electride, count as an atom's unless the density has a maximum there."], "values": {"mean_charges_e": {"Sr": 1.42, "Ge": -0.28}, "charges_of_unlike_sites_e": {"Ge1": -0.32, "Ge2": -0.31, "Ge3": -0.24}, "mean_basin_volumes_Å3": {"Sr": 20.0, "Ge": 22.8}}, "structure": {"cell": {"a": 4.892, "b": 8.39, "c": 13.078}, "sites": [["Sr", "4e", 0, 0.25, 0.0376], ["Ge", "4e", 0, 0.25, 0.2907], ["Ge", "8h", 0, 0.0219, 0.6178], ["Ge", "8h", 0, 0.0971, 0.8129]], "relaxed_in": "r²SCAN", "starting_structure": "a guess, made by putting other elements into another crystal's structure, and relaxing or resizing it with learned potentials"}, "ground_state": {"method": "r²SCAN", "program": "our DFT code", "energy_above_hull_meV_per_atom": 163, "magnetic_order": "none"}, "run_times": {"this_property": ["Our DFT code, r²SCAN single point with Bader charges (12 atoms, 320 k-points): 70 s on 4 vCPUs (Intel Xeon)."]}}